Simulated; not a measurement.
{"material": "Pnma GdScO₃(001) on P6₃/m Si₃N₄(10-10)", "family": "junctions of semiconductors and insulators", "design": {"substrate": "Si3N4", "film": "GdScO3", "fit": 1}, "method": "One abrupt interface between two stoichiometric slabs in vacuum, at 0 K, with the film strained to the substrate. Indices are on the axes of each space group's standard setting. Each crystal was relaxed beforehand in r²SCAN+rVV10 in VASP. The learned potential PET-MAD ranked its faces and endings, and with D3 chose the arrangement, and but for magnetic metals and some other magnets set the film's thinning and inner displacements and each slab's far face, which DFT holds as they are. r²SCAN+rVV10 in our DFT code (PAW, 480 eV, dipole correction) relaxed up to 6 Å on each side of the interface, and the same atoms of each slab alone, for up to three pairs of endings. The values are those of the pair with the highest work of separation less the cost of its two cuts, which is the potential's less what the bare slabs gain in DFT. Band edges are those of the unstrained bulk crystals in HSE06, plus any spin–orbit shift from r²SCAN in VASP, lined up by the atoms' potentials in each slab's middle, and followed to the interface along any field there.", "check_against_measurements": {"summary": "The valence offsets were compared with published measurements on 103 pairs, whatever face was measured, and the conduction offsets on 40, many of them derived from measured gaps. They were 0.91 and 0.93 eV off (root mean square). Half of the valence offsets were within 0.38 eV, but 19 missed by over 1 eV, and the worst by 3.9 eV. Sorted afterwards, those with a face that is said to be made neutral by a partly filled plane, or with a warning of a field, did no better than predicting no change, and those with a gap of over 6 eV were about 1.2 eV off. The work and the dipole are unchecked. About a fifth of the library was added after this comparison: most of its magnets, ordered alloys and semimetals, every crystal of over 24 atoms, and those with Pr, Nd or a noble gas.", "properties": {"valence offset": {"bar": "missed, with a mean error in a change of 0.92 eV, against a bar of 0.35 and 1.76 for predicting no change", "least_change_taken_as_resolved": "0.95 eV"}, "conduction offset": {"bar": "missed, with a mean error in a change of 0.70 eV, against a bar of 0.35 and 1.42 for predicting no change", "least_change_taken_as_resolved": "0.95 eV"}}}, "known_limit": "Where our DFT code holds a lanthanide's 4f shell in the core, it uses pslibrary's PAW files with an added f projector. That projector was set by agreement with VASP, so a repeat in VASP isn't wholly independent.", "warnings": ["The 4f electrons of Gd are held in the core, as for a trivalent atom, by pslibrary's PAW files with an added f projector that was set by agreement with VASP.", "Nothing tests how far the two crystals would react in time, or whether this interface could be grown. Other faces, endings or oxygen contents can give very different values."], "caution": "Some of these results are doubtful; see the notes after them.", "substrate": {"formula": "Si3N4", "space_group": "P6_3/m", "lattice_lengths_A": [7.597, 7.597, 2.903], "face": "(10-10)", "cells_in_the_ending": 1, "outer_planes_before_relaxing": "Si, N₃ at 0.6 Å, Si at 1.1 Å, Si at 1.5 Å", "on_the_relaxed_bare_face": "each element's outermost atom lies at a depth of 0.0 Å for N and 0.1 Å for Si", "hse06_gap_eV": 5.79, "r2scan_rvv10_gap_without_spin_orbit_coupling_eV": 4.97, "spin_orbit_coupling_included": false, "bare_ionisation_energy_eV": 7.53, "bare_electron_affinity_eV": 1.74}, "film": {"formula": "GdScO3", "space_group": "Pnma", "lattice_lengths_A": [5.74, 7.91, 5.451], "face": "(001)", "cells_in_the_ending": 1, "outer_planes_before_relaxing": "O₂, O at 0.4 Å, Gd₂Sc₂ at 1.0 Å, O at 1.7 Å", "on_the_relaxed_bare_face": "each element's outermost atom lies at a depth of 0.0 Å for O, 0.4 Å for Gd and 0.8 Å for Sc", "note": "The lattice lengths are the unstrained crystal's, and the bare levels the strained film's.", "hse06_gap_eV": 6.28, "r2scan_rvv10_gap_without_spin_orbit_coupling_eV": 5.03, "spin_orbit_coupling_included": true, "bare_ionisation_energy_eV": 6.52, "bare_electron_affinity_eV": 0.24}, "fit": "1 cell of GdScO₃(001) on 2 of Si₃N₄(10-10), with [100] along [0001], in 44.1 Å² and 154 atoms; the film is strained by +1.1% and −4.0% in the plane and +0.9% along its normal", "values": {"valence_offset_eV": -1.8, "conduction_offset_eV": -1.3, "work_of_separation_J_per_m2": 2.18, "shortest_distance_across_A": 1.68, "interface_dipole_eV": -2.8, "alignment": "staggered (type II), with the lower conduction edge in GdScO₃ and the higher valence edge in Si₃N₄"}, "standard_errors": {}, "definitions": {"valence_offset_eV": "The film's valence edge less the substrate's.", "conduction_offset_eV": "The film's conduction edge less the substrate's.", "work_of_separation_J_per_m2": "The energy to part the interface into two relaxed slabs, with the film still strained.", "shortest_distance_across_A": "The shortest distance between an atom of the substrate and one of the film.", "interface_dipole_eV": "How far joining raises the film's levels against the substrate's, from where a common vacuum level puts them."}, "search": ["the learned potential PET-MAD, with D3's dispersion, relaxed 32 placings, and has a work of separation of 2.23 J/m² for this one", "Si₃N₄ ends, before relaxing and in one cell of its face, in Si, N₃ at 0.6 Å, Si at 1.1 Å, Si at 1.5 Å", "GdScO₃ ends, before relaxing and in one cell of its face, in O₂, O at 0.4 Å, Gd₂Sc₂ at 1.0 Å, O at 1.7 Å", "the potential has no spin, and was given Y in place of Gd"], "other_endings": [], "bonding": "shortest distance across 1.68 Å (O–Si, the film's atom first); contacts within 1.17 times their covalent radii and 0.7 Å of both atoms' shortest: O–Si 4.5 per nm² at 1.68 Å, Gd–N 4.5 per nm² at 2.21–2.40 Å", "structure": {"cell_A": [[5.805, 0.0, 0.0], [0.0, 7.597, 0.0], [0.0, 0.0, 51.2]], "symbols": "Si N N N Si Si N N Si Si N N N Si Si N N N Si Si N N Si Si N N N Si Si N N N Si Si N N Si Si N N N Si Si N N N Si Si N N Si Si N N N Si Si N N N Si Si N N Si Si N N N Si Si N N N Si Si N N Si Si N N N Si O O O Gd Sc Sc Gd O O O O O O Gd Sc Sc Gd O O O O O O Gd Sc Sc Gd O O O O O O Gd Sc Sc Gd O O O O O O Gd Sc Sc Gd O O O O O O Gd Sc Sc Gd O O O O O O Gd Sc Sc Gd O O O", "substrate_atoms": 84, "positions_from_the_learned_potential_A": [[0.72, 7.37, 6.89], [2.18, 3.79, 6.71], [2.18, 6.57, 6.83], [0.73, 1.39, 7.01], [2.18, 2.33, 7.41], [2.18, 5.01, 7.78], [0.73, 5.27, 8.74], [2.18, 2.35, 9.17], [0.73, 2.41, 10.11], [0.72, 5.4, 10.47], [2.18, 6.23, 10.91], [0.73, 1.01, 11.13], [0.73, 3.8, 11.14], [2.18, 0.22, 11.62], [0.73, 3.58, 12.86], [2.18, 7.6, 13.34], [2.18, 2.78, 13.36], [0.73, 5.17, 13.56], [2.18, 6.0, 14.01], [2.18, 1.38, 14.38], [0.73, 1.41, 15.33], [2.18, 6.19, 15.73], [0.73, 6.22, 16.68], [0.73, 1.59, 17.05], [2.18, 2.43, 17.5], [0.73, 4.82, 17.7], [0.73, 0.0, 17.72], [2.18, 4.01, 18.2], [0.73, 7.38, 19.44], [2.18, 3.81, 19.91], [2.18, 6.58, 19.95], [0.72, 1.38, 20.08], [2.17, 2.21, 20.55], [2.18, 5.17, 20.98], [0.74, 5.19, 21.94], [2.16, 2.37, 22.25], [0.71, 2.39, 23.23], [0.75, 5.16, 23.7], [2.17, 6.05, 24.28], [0.65, 0.8, 23.96], [0.82, 3.61, 24.41], [2.14, 0.17, 24.53], [3.63, 7.37, 6.89], [5.08, 3.79, 6.71], [5.08, 6.57, 6.83], [3.63, 1.39, 7.01], [5.08, 2.33, 7.41], [5.08, 5.01, 7.78], [3.63, 5.27, 8.74], [5.08, 2.35, 9.17], [3.63, 2.41, 10.11], [3.63, 5.4, 10.47], [5.08, 6.23, 10.91], [3.63, 1.01, 11.13], [3.63, 3.8, 11.14], [5.08, 0.22, 11.62], [3.63, 3.58, 12.86], [5.08, 7.6, 13.34], [5.08, 2.78, 13.36], [3.63, 5.17, 13.56], [5.08, 6.0, 14.01], [5.08, 1.38, 14.38], [3.63, 1.41, 15.33], [5.08, 6.19, 15.73], [3.63, 6.22, 16.68], [3.63, 1.59, 17.05], [5.08, 2.43, 17.5], [3.63, 4.82, 17.7], [3.63, 0.0, 17.72], [5.08, 4.01, 18.2], [3.63, 7.38, 19.44], [5.08, 3.82, 19.91], [5.08, 6.58, 19.96], [3.63, 1.38, 20.1], [5.08, 2.22, 20.54], [5.08, 5.18, 21.0], [3.62, 5.21, 21.95], [5.09, 2.43, 22.24], [3.63, 2.34, 23.15], [3.63, 5.16, 23.71], [5.1, 5.95, 24.15], [3.63, 0.78, 23.94], [3.63, 3.57, 24.29], [5.04, 0.01, 24.51], [2.13, 5.19, 44.46], [2.12, 1.26, 44.47], [5.43, 3.23, 44.49], [3.15, 7.03, 43.72], [0.27, 1.4, 43.71], [0.27, 5.05, 43.71], [3.28, 3.23, 44.03], [5.4, 7.02, 43.74], [4.08, 4.68, 42.55], [4.08, 1.76, 42.55], [0.91, 4.8, 41.84], [0.91, 1.65, 41.85], [2.47, 7.02, 41.68], [5.32, 3.22, 41.02], [2.82, 1.35, 40.97], [2.82, 5.1, 40.97], [0.31, 7.02, 40.79], [3.13, 3.23, 40.22], [4.56, 5.65, 39.86], [4.56, 0.8, 39.86], [1.68, 5.63, 39.26], [1.67, 0.81, 39.26], [0.22, 3.22, 38.92], [3.18, 7.02, 38.29], [5.7, 1.33, 38.2], [5.7, 5.12, 38.2], [2.42, 3.23, 38.12], [5.39, 7.02, 37.49], [3.93, 4.61, 37.15], [3.93, 1.84, 37.15], [1.02, 4.61, 36.51], [1.03, 1.84, 36.51], [2.49, 7.02, 36.17], [5.33, 3.23, 35.54], [2.8, 1.32, 35.45], [2.8, 5.13, 35.45], [0.28, 7.02, 35.37], [3.12, 3.23, 34.73], [4.58, 5.64, 34.4], [4.58, 0.81, 34.4], [1.68, 5.63, 33.76], [1.67, 0.81, 33.76], [0.22, 3.22, 33.42], [3.18, 7.02, 32.79], [5.7, 1.33, 32.7], [5.7, 5.12, 32.7], [2.42, 3.23, 32.61], [5.39, 7.02, 31.98], [3.93, 4.61, 31.65], [3.93, 1.84, 31.65], [1.0, 4.66, 30.97], [1.03, 1.88, 31.04], [2.55, 6.99, 30.65], [5.33, 3.25, 30.0], [2.8, 1.39, 30.01], [2.76, 5.03, 29.91], [0.3, 6.97, 29.93], [3.21, 3.21, 29.24], [4.64, 5.57, 28.96], [4.61, 0.83, 28.8], [1.46, 5.7, 28.25], [1.55, 0.73, 28.57], [0.28, 3.23, 27.57], [3.12, 7.03, 27.56], [0.2, 1.27, 27.33], [5.51, 5.09, 27.18], [2.44, 3.43, 26.13], [5.01, 7.52, 26.19], [3.64, 5.08, 26.61], [2.08, 0.79, 26.09]], "relaxed_positions_A": [[0.72, 7.37, 6.89], [2.18, 3.79, 6.71], [2.18, 6.57, 6.83], [0.73, 1.39, 7.01], [2.18, 2.33, 7.41], [2.18, 5.01, 7.78], [0.73, 5.27, 8.74], [2.18, 2.35, 9.17], [0.73, 2.41, 10.11], [0.72, 5.4, 10.47], [2.18, 6.23, 10.91], [0.73, 1.01, 11.13], [0.73, 3.8, 11.14], [2.18, 0.22, 11.62], [0.73, 3.58, 12.86], [2.18, 7.6, 13.34], [2.18, 2.78, 13.36], [0.73, 5.17, 13.56], [2.18, 6.0, 14.01], [2.18, 1.38, 14.38], [0.73, 1.41, 15.33], [2.18, 6.19, 15.73], [0.73, 6.22, 16.68], [0.73, 1.59, 17.05], [2.18, 2.43, 17.5], [0.73, 4.82, 17.7], [0.73, 0.0, 17.72], [2.18, 4.01, 18.2], [0.73, 7.38, 19.44], [2.18, 3.81, 19.92], [2.18, 6.58, 19.96], [0.72, 1.39, 20.08], [2.17, 2.21, 20.55], [2.18, 5.17, 20.99], [0.74, 5.18, 21.96], [2.15, 2.36, 22.26], [0.71, 2.38, 23.23], [0.75, 5.15, 23.71], [2.17, 6.03, 24.3], [0.65, 0.79, 23.97], [0.82, 3.6, 24.43], [2.13, 0.16, 24.54], [3.63, 7.37, 6.89], [5.08, 3.79, 6.71], [5.08, 6.57, 6.83], [3.63, 1.39, 7.01], [5.08, 2.33, 7.41], [5.08, 5.01, 7.78], [3.63, 5.27, 8.74], [5.08, 2.35, 9.17], [3.63, 2.41, 10.11], [3.63, 5.4, 10.47], [5.08, 6.23, 10.91], [3.63, 1.01, 11.13], [3.63, 3.8, 11.14], [5.08, 0.22, 11.62], [3.63, 3.58, 12.86], [5.08, 7.6, 13.34], [5.08, 2.78, 13.36], [3.63, 5.17, 13.56], [5.08, 6.0, 14.01], [5.08, 1.38, 14.38], [3.63, 1.41, 15.33], [5.08, 6.19, 15.73], [3.63, 6.22, 16.68], [3.63, 1.59, 17.05], [5.08, 2.43, 17.5], [3.63, 4.82, 17.7], [3.63, 0.0, 17.72], [5.08, 4.01, 18.2], [3.63, 7.38, 19.44], [5.08, 3.82, 19.92], [5.08, 6.58, 19.97], [3.63, 1.38, 20.11], [5.08, 2.22, 20.54], [5.08, 5.18, 21.0], [3.62, 5.21, 21.96], [5.09, 2.42, 22.25], [3.63, 2.34, 23.16], [3.63, 5.15, 23.72], [5.1, 5.94, 24.18], [3.62, 0.78, 23.96], [3.64, 3.56, 24.3], [5.04, 0.01, 24.52], [2.09, 5.19, 44.51], [2.09, 1.26, 44.52], [5.4, 3.22, 44.54], [3.12, 7.02, 43.77], [0.23, 1.4, 43.76], [0.23, 5.05, 43.76], [3.24, 3.22, 44.08], [5.37, 7.02, 43.79], [4.05, 4.68, 42.6], [4.05, 1.76, 42.6], [0.88, 4.79, 41.89], [0.88, 1.65, 41.89], [2.44, 7.02, 41.73], [5.29, 3.22, 41.07], [2.79, 1.35, 41.02], [2.79, 5.1, 41.02], [0.27, 7.02, 40.84], [3.1, 3.22, 40.26], [4.53, 5.65, 39.91], [4.53, 0.8, 39.91], [1.64, 5.63, 39.31], [1.64, 0.81, 39.31], [0.18, 3.22, 38.97], [3.15, 7.02, 38.34], [5.67, 1.32, 38.25], [5.67, 5.12, 38.25], [2.39, 3.22, 38.17], [5.35, 7.02, 37.54], [3.9, 4.61, 37.2], [3.89, 1.83, 37.2], [0.99, 4.61, 36.56], [0.99, 1.83, 36.56], [2.45, 7.02, 36.22], [5.29, 3.22, 35.59], [2.77, 1.32, 35.5], [2.77, 5.12, 35.5], [0.24, 7.02, 35.41], [3.08, 3.22, 34.78], [4.54, 5.63, 34.45], [4.54, 0.81, 34.45], [1.64, 5.63, 33.81], [1.64, 0.81, 33.81], [0.18, 3.22, 33.47], [3.15, 7.02, 32.84], [5.67, 1.32, 32.75], [5.67, 5.12, 32.75], [2.39, 3.22, 32.66], [5.35, 7.02, 32.03], [3.9, 4.61, 31.7], [3.89, 1.83, 31.7], [0.98, 4.67, 31.03], [1.01, 1.85, 31.1], [2.56, 6.99, 30.63], [5.32, 3.24, 29.96], [2.77, 1.39, 30.05], [2.74, 5.02, 29.95], [0.27, 6.97, 29.95], [3.14, 3.2, 29.26], [4.62, 5.54, 28.97], [4.61, 0.87, 28.82], [1.43, 5.67, 28.27], [1.53, 0.76, 28.6], [0.2, 3.22, 27.59], [3.13, 7.02, 27.6], [0.19, 1.28, 27.32], [5.51, 5.09, 27.16], [2.46, 3.38, 26.16], [4.99, 7.53, 26.2], [3.64, 5.07, 26.63], [2.08, 0.79, 26.1]], "largest_force_eV_per_A": 0.026}, "notes_on_the_results": {"warnings": ["Alone, the slab of Si₃N₄ has states deep in its gap, as a face that isn't fully reconstructed does. Its bare levels, the dipole and the work may therefore be far from a real surface's, and so may the line-up where the crystals hardly bond.", "The joined cell has rearranged, moving an atom of O in GdScO₃ by 2.1 Å, and another search could end elsewhere."]}, "run_times": ["structure search with the learned potential PET-MAD and D3 (154 atoms): 712 s on 16 vCPUs (AMD EPYC).", "r²SCAN+rVV10 potentials and edges of a bulk crystal in our DFT code (14 atoms): 7 s on 16 vCPUs (AMD EPYC).", "HSE06 band edges of a bulk crystal in our DFT code (14 atoms): 12 s on 16 vCPUs (AMD EPYC).", "r²SCAN+rVV10 potentials and edges of a bulk crystal in our DFT code (20 atoms): 10 s on 16 vCPUs (AMD EPYC).", "HSE06 band edges of a bulk crystal in our DFT code (20 atoms): 62 s on 60 vCPUs (AMD EPYC).", "r²SCAN+rVV10 relaxation of a slab in our DFT code, 2 runs (70 to 154 atoms): 180 to 2,470 s each on 16 vCPUs (AMD EPYC, Intel Xeon).", "r²SCAN+rVV10 single point of a slab in our DFT code, 2 runs (70 to 154 atoms): 95 to 663 s each on 16 vCPUs (AMD EPYC, Intel Xeon).", "r²SCAN+rVV10 relaxation of a slab in our DFT code (84 atoms): 74 s on 16 vCPUs (AMD EPYC).", "r²SCAN+rVV10 single point of a slab in our DFT code (84 atoms): 27 s on 16 vCPUs (AMD EPYC)."]}